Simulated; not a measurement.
{"formula": "Sr2AuO2F", "space_group": "R-3m", "property": "orbital make-up of the electronic states", "method": {"name": "r²SCAN, with Löwdin's projections of the states", "program": "our DFT code", "known_error": "In our tests on 61 crystals, our DFT code and VASP agreed within 0.05 eV on a centre and 1 point on a share nine times in ten, but another choice of orbitals often changes a share by 10 to 60% of itself, and typically moves a centre by 0.1 eV, or by 0.3 for an early metal's d and 0.7 for a metal's p."}, "notes": ["Our DFT code projects the states on free atoms' orbitals, made orthogonal by Löwdin's method, and our own script averages over energy, so counts and shares are approximate.", "A shell's centre is the mean energy of the middle 80% of its filled states, over all its element's atoms, and its marks are the means around their 10% and 90% points. Its count includes its share of the bonds, so a formally empty shell has one too.", "What a shell has below the lowest energy that is counted, as in the 2s bands of N, O and F, is left out, so its count can be short.", "Energies are from the valence-band top, and states are counted down to −12 eV. A shell may have gaps between its marks, so its centre is a mean and needn't be a level. Weight in a distant band can pull a mark far out, and the centre too.", "The shares of the highest filled and the lowest empty state are means over any states that are degenerate with them. Those within 0.3 eV can differ, since a flatter band nearby can outweigh that state.", "The rest of the states lies in shells that aren't named, such as most elements' outer s, or in no orbital, as between the atoms. At the lowest empty state it is so large that the named shells are a poor description. Most metals' empty p shells aren't projected on, so their neighbours' counts and shares take in part of that weight.", "The empty d shell of Sr is projected on for the shares, and not for the counts.", "The d shell of Sr is wide enough to take in part of the neighbours' states, so its weight in the filled states can be too high.", "These states are calculated without spin–orbit coupling, which would split Au 5d.", "The remaining notes are on the crystal's structure and ground state.", "In our tests on compounds of Rh, Ir, Pd, Pt or Au with oxygen or a halogen, the gap in r²SCAN was typically 30 to 50% narrower than HSE06's, which may itself be too wide.", "With spin–orbit coupling a gap in r²SCAN is usually too narrow, so it needn't be nearer the real one than the gap without."], "structure": {"cell": {"a": 3.995, "c": 24.857}, "sites": [["Sr", "6c", 0, 0, 0.2292], ["Au", "3a", 0, 0, 0], ["O", "6c", 0, 0, 0.0807], ["F", "3b", 0, 0, 0.5]], "relaxed_in": "r²SCAN", "starting_structure": "a guess, made by putting other elements into a structure that a learned potential had relaxed, and scaling its cell"}, "values": {"filled_shells": {"Au 5d": {"electrons_per_atom": 9.4, "centre_eV": -2.45, "lower_mark_eV": -4.1, "upper_mark_eV": -0.3}, "O 2p": {"electrons_per_atom": 5.2, "centre_eV": -2.09, "lower_mark_eV": -4.5, "upper_mark_eV": -0.2}, "F 2p": {"electrons_per_atom": 5.8, "centre_eV": -4.43, "lower_mark_eV": -4.7, "upper_mark_eV": -4.1}}, "shares_within_0.3_eV_of_the_valence_band_top_percent": {"O 2p": 56, "Au 5d": 36, "Sr 4d": 5, "the rest": 2}, "shares_within_0.3_eV_of_the_conduction_band_bottom_percent": {"Sr 4d": 49, "O 2p": 9, "Au 5d": 3, "F 2p": 1, "the rest": 38}, "shares_of_the_highest_filled_state_percent": {"O 2p": 60, "Au 5d": 35, "Sr 4d": 3, "the rest": 2}, "shares_of_the_lowest_empty_state_percent": {"Sr 4d": 50, "O 2p": 8, "F 2p": 2, "the rest": 40}}, "ground_state": {"method": "r²SCAN", "program": "our DFT code", "energy_above_hull_meV_per_atom": 84, "magnetic_order": "none"}, "run_times": {"this_property": ["Our DFT code, r²SCAN single point with density of states, 2 runs (6 atoms, 8×8×8 k-mesh, 16×16×16 k-mesh for the density of states): 12 to 13 s each on 16 vCPUs (AMD EPYC).", "Of these, the runs added for the analysis of the shells (methods run: r²SCAN) used 3.2 vCPU-minutes.", "Of these, the runs added for the analysis of the band edges (methods run: r²SCAN) used 3.5 vCPU-minutes.", "A calculation may also rest on runs that weren't added for it."]}}